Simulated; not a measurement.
{"series": "Interstitial C at the dislocations of Ta", "what_changes": "the dislocation", "about": "These values are gathered from the members' own records, and the series may have further members that aren't given here. A pair of members is compared in the methods that have both. The methods disagree on it if two put it in opposite orders, each by more than any stated margin, and it's otherwise too close to tell if one is within that margin. Signs are counted likewise. A percentage is null where the mean size is within the margin. Agreement between methods doesn't show that they're right.", "quantities": [{"quantity": "the binding energy at the best place found, in eV (positive for attraction)", "methods_and_checks": ["Plane-wave PAW DFT, on periodic arrays of dislocations 1 to 4 nm apart. PBEsol relaxed the structures, or RPBE those of Fe, Co and Ni, and the other methods are single points. This kind of calculation narrowly missed its check against measurements. r²SCAN gave 9 of 13 bindings within a factor of 1.5 (median error 18%), while H in Al, N in Fe, O in Ta and Ag in Al were 36 to 70% too weak. Differences between like cases had 13 of 16 signs right, but a median error of 53%, where 50% was allowed. That covers only the hosts Al, Fe, Ni, Cu, Ag, Ta and W."], "members": [{"member": "1/2⟨111⟩ 71° mixed dislocation", "PBEsol": 0.51, "r²SCAN": 0.47, "RPBE": 0.48}, {"member": "1/2⟨111⟩ edge dislocation", "PBEsol": 0.53, "r²SCAN": 0.45, "RPBE": 0.45}, {"member": "1/2⟨111⟩ screw dislocation", "PBEsol": 0.42, "r²SCAN": 0.41, "RPBE": 0.42}, {"member": "⟨100⟩ edge dislocation", "PBEsol": 1.03, "r²SCAN": 0.94, "RPBE": 0.81}], "agreement": {"margin": 0.03, "all methods": {"on_each_member's_sign": {"agree": 4, "disagree": 0}, "on_each_pair's_order": {"agree": 4, "disagree": 0, "too_close_to_tell": 2}}, "r²SCAN against PBEsol": {"on_each_member's_sign": {"agree": 4, "disagree": 0}, "on_each_pair's_order": {"agree": 5, "disagree": 0, "too_close_to_tell": 1}, "mean_difference": -0.055, "mean_absolute_difference_as_percent_of_the_mean_size": 8.8, "mean_absolute_difference_in_changes_between_members_as_percent_of_their_mean_size": 15.1}, "RPBE against PBEsol": {"on_each_member's_sign": {"agree": 4, "disagree": 0}, "on_each_pair's_order": {"agree": 4, "disagree": 0, "too_close_to_tell": 2}, "mean_difference": -0.0825, "mean_absolute_difference_as_percent_of_the_mean_size": 13.3, "mean_absolute_difference_in_changes_between_members_as_percent_of_their_mean_size": 38.4}}}]}